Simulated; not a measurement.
{"material": "Pm-3m YAg(110) on Pbcn MgTe₂O₅(001)", "family": "metals on semiconductors and insulators", "design": {"substrate": "MgTe2O5", "film": "YAg", "fit": 1}, "method": "One abrupt interface between two stoichiometric slabs in vacuum, at 0 K, with the film strained to the substrate. Indices are on the axes of each space group's standard setting. Each crystal was relaxed beforehand in r²SCAN+rVV10 in VASP. The learned potential PET-MAD ranked its faces and endings, and with D3 chose the arrangement, and but for magnetic metals and some other magnets set the film's thinning and inner displacements and each slab's far face, which DFT holds as they are. r²SCAN+rVV10 in our DFT code (PAW, 480 eV, dipole correction) relaxed up to 6 Å on each side of the interface, and the same atoms of each slab alone, for up to three pairs of endings. The values are those of the pair with the highest work of separation less the cost of its two cuts, which is the potential's less what the bare slabs gain in DFT. Band edges are those of the unstrained bulk crystals in HSE06, plus any spin–orbit shift from r²SCAN in VASP, lined up by the atoms' potentials in each slab's middle, and followed to the interface along any field there.", "check_against_measurements": {"summary": "The barriers were compared with published measurements on 249 pairs, whatever face was measured and with a pair's two barriers related by its measured gap, and were 0.45 eV off for electrons and 0.53 for holes (root mean square), with the largest misses on wide gaps. Their differences between two substrates under one metal beat predicting none, though for electrons only narrowly without the gaps of over 5 eV, but those between two metals on one substrate didn't: they were 0.44 eV off against 0.38, though 70% of those measured at 0.2 eV or more had the right sign. The works were compared with those of 62 pairs, mostly from liquid drops on ceramics or glass and then raised by 28% (the median by which the solid metals' calculated surface energies exceed their liquids' measured surface tensions), and were 0.76 J/m² too high on average, most of all on nitrides, SiC and diamond, and their differences were worse than predicting none (1.04 against 0.54 J/m²). The dipole is unchecked. Where two metals' barriers were calculated to differ by 0.65 eV or more, the measured difference was typically a third of that, so a ranking of metals is the calculation's, and may not hold in real contacts. The 25 electron barriers that were calculated at 0.6 eV or less, with 1.5 eV or more for holes, were 0.5 eV too low on average. About a fifth of the library was added after this comparison: most of its magnets, ordered alloys and semimetals, every crystal of over 24 atoms, and those with Pr, Nd or a noble gas. Eleven electron barriers with those metals, seven of them Cr's, were then 0.77 eV off, or 0.43 without Cr on BN, which was 2.2 eV too low. Three more were stopped unfinished.", "properties": {"electron barrier": {"bar": "missed, with an error in a change of substrate of 0.63 eV, against a bar of 0.40 and 1.31 for predicting no change", "least_change_taken_as_resolved": "0.65 eV"}, "hole barrier": {"bar": "missed, with an error in a change of substrate of 0.80 eV, against a bar of 0.40 and 1.71 for predicting no change", "least_change_taken_as_resolved": "0.8 eV"}}, "failed": {"a barrier's change between two metals on one substrate": "an error of 0.44 eV, against a bar of 0.40 and 0.38 for predicting no change", "work of separation": "an error in a change of 1.04 J/m², against a bar of 0.45 and 0.54 for predicting no change"}}, "known_limit": "Against measurements of liquid metals on crystals with a gap, this method's works of separation did worse than predicting no change. They are those of ideal, clean faces, and can be many times the measured ones, above all on diamond, SiC and nitrides.", "warnings": ["Only those faces of MgTe₂O₅ that have small cells were tried, so it may have one of lower energy.", "Nothing tests how far the two crystals would react in time, or whether this interface could be grown. Other faces, endings or oxygen contents can give very different values."], "caution": "Some of these results are doubtful; see the notes after them.", "substrate": {"formula": "MgTe2O5", "space_group": "Pbcn", "lattice_lengths_A": [7.217, 10.587, 5.939], "face": "(001)", "cells_in_the_ending": 1, "outer_planes_before_relaxing": "Te₂O₂, O₂ at 1.1 Å, Mg₂O₂ at 1.5 Å, O₂ at 1.8 Å (the cut goes through a plane of Te₄O₂, and leaves it partly filled, with Te₂O₂)", "on_the_relaxed_bare_face": "each element's outermost atom lies at a depth of 0.0 Å for Te, 0.4 Å for O and 1.5 Å for Mg", "hse06_gap_eV": 3.27, "r2scan_rvv10_gap_without_spin_orbit_coupling_eV": 2.68, "spin_orbit_coupling_included": true, "bare_ionisation_energy_eV": 5.12, "bare_electron_affinity_eV": 1.85}, "film": {"formula": "YAg", "space_group": "Pm-3m", "lattice_lengths_A": [3.61, 3.61, 3.61], "face": "(110)", "cells_in_the_ending": 1, "outer_planes_before_relaxing": "YAg, YAg at 2.6 Å", "on_the_relaxed_bare_face": "each element's outermost atom lies at a depth of 0.0 Å for Y and 0.1 Å for Ag", "note": "The lattice lengths are the unstrained crystal's, and the bare levels the strained film's.", "bare_work_function_eV": 3.4}, "fit": "4 cells of YAg(110) on 1 of MgTe₂O₅(001), with [001] along [100], in 76.4 Å² and 152 atoms; the film is strained by +3.7% and +0.0% in the plane and −1.3% along its normal", "values": {"electron_barrier_eV": 1.43, "hole_barrier_eV": 1.84, "work_of_separation_J_per_m2": 4.06, "shortest_distance_across_A": 2.04, "interface_dipole_eV": 0.12}, "standard_errors": {}, "definitions": {"electron_barrier_eV": "The substrate's conduction edge less the Fermi level.", "hole_barrier_eV": "The Fermi level less the substrate's valence edge.", "work_of_separation_J_per_m2": "The energy to part the interface into two relaxed slabs, with the film still strained.", "shortest_distance_across_A": "The shortest distance between an atom of the substrate and one of the film.", "interface_dipole_eV": "How far joining raises the film's levels against the substrate's, from where a common vacuum level puts them."}, "search": ["the learned potential PET-MAD, with D3's dispersion, relaxed 32 placings, and has a work of separation of 4.00 J/m² for this one", "MgTe₂O₅ ends, before relaxing and in one cell of its face, in Te₂O₂, O₂ at 1.1 Å, Mg₂O₂ at 1.5 Å, O₂ at 1.8 Å (the cut goes through a plane of Te₄O₂, and leaves it partly filled, with Te₂O₂)", "YAg ends, before relaxing and in one cell of its face, in YAg, YAg at 2.6 Å"], "other_endings": [], "bonding": "shortest distance across 2.04 Å (Y–O, the film's atom first); contacts within 1.17 times their covalent radii and 0.7 Å of both atoms' shortest: Y–O 14.4 per nm² at 2.04–2.34 Å, Ag–Te 2.6 per nm² at 2.77–3.03 Å, Y–Te 2.6 per nm² at 3.06–3.33 Å", "structure": {"cell_A": [[7.217, 0.0, 0.0], [0.0, 10.587, 0.0], [0.0, 0.0, 46.08]], "symbols": "Te Te O O O O Mg Mg O O O O O O Te Te Te Te O O O O Mg Mg O O O O O O Te Te Te Te O O O O Mg Mg O O O O O O Te Te Te Te O O O O Mg Mg O O O O O O Te Te Te Te O O O O Mg Mg O O O O O O Te Te Te Te O O O O Mg Mg O O O O O O Te Te Te Te O O O O Mg Mg O O O O O O Te Te Y Ag Y Ag Y Ag Y Ag Y Ag Y Ag Y Ag Y Ag Y Ag Y Ag Y Ag Y Ag Y Ag Y Ag Y Ag Y Ag Y Ag Y Ag Y Ag Y Ag", "substrate_atoms": 112, "positions_from_the_learned_potential_A": [[4.75, 9.12, 6.61], [6.07, 3.82, 6.61], [6.33, 9.99, 6.95], [4.5, 4.7, 6.95], [4.92, 7.53, 7.6], [5.9, 2.23, 7.6], [0.07, 0.66, 8.15], [3.53, 5.96, 8.15], [0.08, 4.67, 7.83], [3.53, 9.96, 7.83], [1.46, 2.1, 8.36], [2.14, 7.39, 8.36], [2.52, 4.59, 9.19], [1.08, 9.88, 9.19], [0.97, 3.57, 9.37], [2.63, 8.86, 9.38], [6.29, 6.94, 9.47], [4.53, 1.65, 9.47], [4.69, 6.04, 9.8], [6.14, 0.74, 9.8], [5.9, 8.44, 10.54], [4.93, 3.15, 10.54], [0.02, 9.98, 10.96], [3.59, 4.69, 10.96], [0.02, 5.95, 10.92], [3.59, 0.65, 10.92], [2.18, 3.14, 11.35], [1.42, 8.43, 11.35], [1.07, 0.7, 12.13], [2.53, 5.99, 12.13], [2.65, 1.64, 12.39], [0.96, 6.93, 12.39], [4.57, 8.95, 12.46], [6.26, 3.65, 12.46], [6.14, 9.89, 12.72], [4.68, 4.6, 12.72], [4.99, 7.46, 13.51], [5.84, 2.17, 13.51], [0.0, 0.6, 13.91], [3.61, 5.89, 13.91], [0.0, 4.64, 13.91], [3.61, 9.94, 13.91], [1.38, 2.17, 14.3], [2.23, 7.46, 14.3], [2.53, 4.6, 15.1], [1.07, 9.89, 15.1], [0.96, 3.65, 15.36], [2.65, 8.95, 15.36], [6.26, 6.93, 15.43], [4.57, 1.64, 15.43], [4.68, 5.99, 15.69], [6.14, 0.7, 15.69], [5.84, 8.42, 16.48], [4.99, 3.13, 16.48], [0.0, 9.99, 16.88], [3.61, 4.7, 16.88], [0.0, 5.94, 16.88], [3.61, 0.65, 16.88], [2.23, 3.13, 17.27], [1.38, 8.42, 17.27], [1.07, 0.7, 18.07], [2.53, 5.99, 18.07], [2.65, 1.64, 18.33], [0.96, 6.93, 18.33], [4.57, 8.95, 18.4], [6.26, 3.65, 18.4], [6.14, 9.89, 18.66], [4.68, 4.6, 18.66], [4.99, 7.46, 19.45], [5.84, 2.17, 19.45], [0.0, 0.6, 19.85], [3.61, 5.89, 19.85], [0.0, 4.64, 19.85], [3.61, 9.94, 19.85], [1.38, 2.17, 20.24], [2.23, 7.46, 20.24], [2.53, 4.6, 21.04], [1.07, 9.89, 21.04], [0.96, 3.65, 21.3], [2.65, 8.95, 21.3], [6.26, 6.93, 21.37], [4.57, 1.64, 21.37], [4.72, 5.9, 21.63], [6.15, 0.68, 21.63], [5.75, 8.39, 22.42], [4.94, 3.01, 22.62], [7.11, 9.89, 22.73], [3.64, 4.65, 22.84], [7.19, 5.9, 23.03], [3.5, 0.56, 22.59], [2.21, 3.2, 23.33], [1.29, 8.43, 23.25], [1.08, 0.7, 23.77], [2.55, 6.14, 24.3], [2.71, 1.6, 24.18], [0.86, 6.98, 24.34], [4.44, 9.29, 25.22], [6.25, 3.73, 24.55], [6.14, 9.92, 24.8], [4.59, 4.59, 24.71], [4.86, 7.68, 26.09], [5.94, 2.25, 25.82], [0.09, 0.8, 25.41], [3.69, 5.95, 25.92], [7.06, 4.87, 25.87], [4.11, 10.54, 26.75], [1.73, 1.89, 25.97], [1.81, 6.52, 27.49], [4.53, 5.45, 27.69], [0.12, 0.22, 27.42], [1.15, 3.49, 29.06], [1.0, 8.51, 27.69], [3.95, 0.82, 39.47], [5.75, 8.76, 39.35], [3.95, 8.76, 36.98], [5.75, 0.82, 37.05], [3.95, 0.82, 34.48], [5.75, 8.76, 34.48], [4.07, 8.72, 32.09], [5.96, 0.69, 32.12], [5.6, 1.25, 27.74], [5.57, 8.41, 29.49], [3.95, 6.12, 39.47], [5.75, 3.47, 39.35], [3.95, 3.47, 36.98], [5.75, 6.11, 37.05], [3.95, 6.12, 34.48], [5.75, 3.47, 34.48], [3.79, 3.5, 32.06], [5.58, 6.05, 31.51], [6.63, 5.9, 27.61], [5.42, 3.76, 29.68], [0.34, 0.82, 39.47], [2.14, 8.76, 39.35], [0.34, 8.76, 36.98], [2.15, 0.82, 37.05], [0.34, 0.82, 34.48], [2.15, 8.76, 34.48], [0.46, 8.64, 31.64], [1.98, 0.66, 32.02], [2.17, 0.86, 27.71], [2.88, 9.24, 29.64], [0.34, 6.12, 39.47], [2.14, 3.47, 39.35], [0.34, 3.47, 36.98], [2.15, 6.11, 37.05], [0.34, 6.12, 34.48], [2.15, 3.47, 34.48], [0.17, 3.51, 31.96], [2.19, 6.14, 32.17], [3.14, 6.09, 29.14], [4.03, 1.12, 30.23]], "relaxed_positions_A": [[4.75, 9.12, 6.61], [6.07, 3.82, 6.61], [6.33, 9.99, 6.95], [4.5, 4.7, 6.95], [4.92, 7.53, 7.6], [5.9, 2.23, 7.6], [0.07, 0.66, 8.15], [3.53, 5.96, 8.15], [0.08, 4.67, 7.83], [3.53, 9.96, 7.83], [1.46, 2.1, 8.36], [2.14, 7.39, 8.36], [2.52, 4.59, 9.19], [1.08, 9.88, 9.19], [0.97, 3.57, 9.37], [2.63, 8.86, 9.38], [6.29, 6.94, 9.47], [4.53, 1.65, 9.47], [4.69, 6.04, 9.8], [6.14, 0.74, 9.8], [5.9, 8.44, 10.54], [4.93, 3.15, 10.54], [0.02, 9.98, 10.96], [3.59, 4.69, 10.96], [0.02, 5.95, 10.92], [3.59, 0.65, 10.92], [2.18, 3.14, 11.35], [1.42, 8.43, 11.35], [1.07, 0.7, 12.13], [2.53, 5.99, 12.13], [2.65, 1.64, 12.39], [0.96, 6.93, 12.39], [4.57, 8.95, 12.46], [6.26, 3.65, 12.46], [6.14, 9.89, 12.72], [4.68, 4.6, 12.72], [4.99, 7.46, 13.51], [5.84, 2.17, 13.51], [0.0, 0.6, 13.91], [3.61, 5.89, 13.91], [0.0, 4.64, 13.91], [3.61, 9.94, 13.91], [1.38, 2.17, 14.3], [2.23, 7.46, 14.3], [2.53, 4.6, 15.1], [1.07, 9.89, 15.1], [0.96, 3.65, 15.36], [2.65, 8.95, 15.36], [6.26, 6.93, 15.43], [4.57, 1.64, 15.43], [4.68, 5.99, 15.69], [6.14, 0.7, 15.69], [5.84, 8.42, 16.48], [4.99, 3.13, 16.48], [0.0, 9.99, 16.88], [3.61, 4.7, 16.88], [0.0, 5.94, 16.88], [3.61, 0.65, 16.88], [2.23, 3.13, 17.27], [1.38, 8.42, 17.27], [1.07, 0.7, 18.07], [2.53, 5.99, 18.07], [2.65, 1.64, 18.33], [0.96, 6.93, 18.33], [4.57, 8.95, 18.4], [6.26, 3.65, 18.4], [6.14, 9.89, 18.66], [4.68, 4.6, 18.66], [4.99, 7.46, 19.45], [5.84, 2.17, 19.45], [0.0, 0.6, 19.85], [3.61, 5.89, 19.85], [0.0, 4.64, 19.85], [3.61, 9.94, 19.85], [1.38, 2.17, 20.24], [2.23, 7.46, 20.24], [2.53, 4.6, 21.04], [1.07, 9.89, 21.04], [0.96, 3.65, 21.3], [2.65, 8.95, 21.3], [6.26, 6.93, 21.37], [4.57, 1.64, 21.37], [4.72, 5.92, 21.62], [6.13, 0.67, 21.58], [5.74, 8.4, 22.36], [5.0, 3.02, 22.57], [7.1, 9.93, 22.73], [3.68, 4.63, 22.81], [7.21, 5.95, 22.99], [3.51, 0.56, 22.58], [2.22, 3.26, 23.32], [1.25, 8.46, 23.34], [1.07, 0.77, 23.71], [2.56, 6.18, 24.33], [2.66, 1.66, 24.19], [0.87, 6.98, 24.39], [4.35, 9.38, 24.87], [6.32, 3.74, 24.64], [6.02, 10.12, 24.55], [4.68, 4.63, 24.61], [4.9, 7.83, 25.66], [5.84, 2.27, 25.8], [0.02, 0.85, 25.33], [4.03, 6.09, 25.71], [6.98, 4.83, 26.03], [3.94, 10.43, 26.52], [1.68, 1.84, 25.96], [1.26, 6.43, 28.13], [4.47, 5.77, 27.59], [-0.01, 0.16, 27.25], [1.66, 3.17, 29.32], [0.56, 8.37, 27.77], [3.84, 0.61, 39.44], [5.64, 8.55, 39.32], [3.84, 8.55, 36.94], [5.64, 0.61, 37.02], [3.84, 0.61, 34.44], [5.64, 8.55, 34.44], [3.89, 8.6, 32.09], [5.9, 0.72, 32.06], [5.42, 1.09, 27.62], [5.31, 8.36, 29.53], [3.84, 5.9, 39.44], [5.64, 3.26, 39.32], [3.84, 3.26, 36.94], [5.64, 5.9, 37.02], [3.84, 5.91, 34.44], [5.64, 3.26, 34.44], [3.66, 3.16, 31.98], [5.34, 5.82, 31.53], [6.56, 5.38, 28.06], [5.37, 3.19, 29.76], [0.23, 0.61, 39.44], [2.03, 8.55, 39.32], [0.23, 8.55, 36.94], [2.03, 0.61, 37.02], [0.23, 0.61, 34.44], [2.03, 8.55, 34.44], [0.19, 8.42, 31.8], [1.78, 0.49, 31.95], [2.04, 0.6, 27.66], [2.36, 8.99, 29.78], [0.23, 5.9, 39.44], [2.03, 3.26, 39.32], [0.23, 3.26, 36.94], [2.03, 5.9, 37.02], [0.23, 5.91, 34.44], [2.03, 3.26, 34.44], [0.12, 3.44, 31.95], [2.13, 6.06, 32.13], [3.11, 5.95, 29.15], [3.99, 0.57, 30.19]], "largest_force_eV_per_A": 0.065}, "notes_on_the_results": {"warnings": ["MgTe₂O₅'s bare levels, and so the dipole, are those of its partly filled plane, and may be far from a real surface's. So may the line-up, where the crystals hardly bond.", "The joined cell has rearranged, moving an atom of O in MgTe₂O₅ by 2.4 Å and an atom of Ag in YAg by 3.4 Å, and another search could end elsewhere.", "The crystals have begun to react or mix, and the values include that. These atoms have lost at least half of their shortest bonds to their own crystal, and are bonded to the other: 4 O of MgTe₂O₅ (from Te to Y), 1 O of MgTe₂O₅ (from Mg to Y), 1 Te of MgTe₂O₅ (from O to Y), 1 Te of MgTe₂O₅ (from O to Ag) and 3 Y of YAg (from Ag to O)."]}, "run_times": ["structure search with the learned potential PET-MAD and D3 (152 atoms): 613 s on 16 vCPUs (AMD EPYC).", "r²SCAN+rVV10 potentials and edges of a bulk crystal in our DFT code (32 atoms): 8 s on 16 vCPUs (AMD EPYC).", "HSE06 band edges of a bulk crystal in our DFT code (32 atoms): 12 s on 60 vCPUs (AMD EPYC).", "r²SCAN+rVV10 relaxation of a slab in our DFT code, 2 runs (112 to 152 atoms): 55 to 682 s each on 16 vCPUs (AMD EPYC, Intel Xeon).", "r²SCAN+rVV10 single point of a slab in our DFT code (152 atoms): 225 s on 60 vCPUs (AMD EPYC).", "r²SCAN+rVV10 single point of a slab in our DFT code (112 atoms): 168 s on 16 vCPUs (Intel Xeon).", "r²SCAN+rVV10 relaxation of a slab in our DFT code (40 atoms): 107 s on 16 vCPUs (Intel Xeon).", "r²SCAN+rVV10 single point of a slab in our DFT code (40 atoms): 204 s on 16 vCPUs (Intel Xeon)."]}